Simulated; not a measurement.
{"material": "P4₂/m La₂Pd₂O₅(100) on P6₃/mmc WSe₂(0001)", "family": "junctions of semiconductors and insulators", "design": {"substrate": "WSe2", "film": "La2Pd2O5", "fit": 1}, "method": "One abrupt interface between two stoichiometric slabs in vacuum, at 0 K, with the film strained to the substrate. Indices are on the axes of each space group's standard setting. Each crystal was relaxed beforehand in r²SCAN+rVV10 in VASP. The learned potential PET-MAD ranked its faces and endings, and with D3 chose the arrangement, and but for magnetic metals and some other magnets set the film's thinning and inner displacements and each slab's far face, which DFT holds as they are. r²SCAN+rVV10 in our DFT code (PAW, 480 eV, dipole correction) relaxed up to 6 Å on each side of the interface, and the same atoms of each slab alone, for up to three pairs of endings. The values are those of the pair with the highest work of separation less the cost of its two cuts, which is the potential's less what the bare slabs gain in DFT. Band edges are those of the unstrained bulk crystals in HSE06, plus any spin–orbit shift from r²SCAN in VASP, lined up by the atoms' potentials in each slab's middle, and followed to the interface along any field there.", "check_against_measurements": {"summary": "The valence offsets were compared with published measurements on 103 pairs, whatever face was measured, and the conduction offsets on 40, many of them derived from measured gaps. They were 0.91 and 0.93 eV off (root mean square). Half of the valence offsets were within 0.38 eV, but 19 missed by over 1 eV, and the worst by 3.9 eV. Sorted afterwards, those with a face that is said to be made neutral by a partly filled plane, or with a warning of a field, did no better than predicting no change, and those with a gap of over 6 eV were about 1.2 eV off. The work and the dipole are unchecked. About a fifth of the library was added after this comparison: most of its magnets, ordered alloys and semimetals, every crystal of over 24 atoms, and those with Pr, Nd or a noble gas.", "properties": {"valence offset": {"bar": "missed, with a mean error in a change of 0.92 eV, against a bar of 0.35 and 1.76 for predicting no change", "least_change_taken_as_resolved": "0.95 eV"}, "conduction offset": {"bar": "missed, with a mean error in a change of 0.70 eV, against a bar of 0.35 and 1.42 for predicting no change", "least_change_taken_as_resolved": "0.95 eV"}}}, "warnings": ["Nothing tests how far the two crystals would react in time, or whether this interface could be grown. Other faces, endings or oxygen contents can give very different values."], "caution": "Some of these results are doubtful; see the notes after them.", "substrate": {"formula": "WSe2", "space_group": "P6_3/mmc", "lattice_lengths_A": [3.299, 3.299, 13.083], "face": "(0001)", "cells_in_the_ending": 1, "outer_planes_before_relaxing": "Se, W at 1.7 Å", "on_the_relaxed_bare_face": "each element's outermost atom lies at a depth of 0.0 Å for Se and 1.7 Å for W", "hse06_gap_eV": 1.42, "r2scan_rvv10_gap_without_spin_orbit_coupling_eV": 1.12, "spin_orbit_coupling_included": true, "bare_ionisation_energy_eV": 5.12, "bare_electron_affinity_eV": 3.7}, "film": {"formula": "La2Pd2O5", "space_group": "P4_2/m", "lattice_lengths_A": [6.678, 6.678, 5.611], "face": "(100)", "cells_in_the_ending": 1, "outer_planes_before_relaxing": "O, La at 0.7 Å, O₂ at 1.3 Å, La at 1.8 Å (the cut goes through a plane of O₂, and leaves it partly filled, with O)", "on_the_relaxed_bare_face": "each element's outermost atom lies at a depth of 0.0 Å for O, 0.7 Å for La and 2.0 Å for Pd", "note": "The lattice lengths are the unstrained crystal's, and the bare levels the strained film's.", "hse06_gap_eV": 2.86, "r2scan_rvv10_gap_without_spin_orbit_coupling_eV": 1.48, "spin_orbit_coupling_included": true, "bare_ionisation_energy_eV": 5.47, "bare_electron_affinity_eV": 2.61}, "fit": "1 cell of La₂Pd₂O₅(100) on 4 of WSe₂(0001), with [001] along [1-100], in 37.7 Å² and 120 atoms; the film is strained by +1.8% and −1.2% in the plane and −0.2% along its normal", "values": {"valence_offset_eV": -0.48, "conduction_offset_eV": 0.97, "work_of_separation_J_per_m2": 0.4, "shortest_distance_across_A": 2.98, "interface_dipole_eV": -0.12, "alignment": "straddling (type I), with the lower conduction edge in WSe₂ and the higher valence edge in WSe₂"}, "standard_errors": {}, "definitions": {"valence_offset_eV": "The film's valence edge less the substrate's.", "conduction_offset_eV": "The film's conduction edge less the substrate's.", "work_of_separation_J_per_m2": "The energy to part the interface into two relaxed slabs, with the film still strained.", "shortest_distance_across_A": "The shortest distance between an atom of the substrate and one of the film.", "interface_dipole_eV": "How far joining raises the film's levels against the substrate's, from where a common vacuum level puts them."}, "search": ["the learned potential PET-MAD, with D3's dispersion, relaxed 32 placings, and has a work of separation of 0.51 J/m² for this one", "WSe₂ ends, before relaxing and in one cell of its face, in Se, W at 1.7 Å", "La₂Pd₂O₅ ends, before relaxing and in one cell of its face, in O, La at 0.7 Å, O₂ at 1.3 Å, La at 1.8 Å (the cut goes through a plane of O₂, and leaves it partly filled, with O)"], "other_endings": [], "bonding": "shortest distance across 2.98 Å (O–Se, the film's atom first); contacts within 1.17 times their covalent radii and 0.7 Å of both atoms' shortest: La–Se 8.0 per nm² at 3.42–3.78 Å", "structure": {"cell_A": [[0.0, 5.715, 0.0], [-6.599, 0.0, 0.0], [0.0, 0.0, 64.8]], "symbols": "Se W Se Se W Se Se W Se Se W Se Se W Se Se W Se Se W Se Se W Se Se W Se Se W Se Se W Se Se W Se Se W Se Se W Se Se W Se Se W Se O La O O La Pd O O Pd Pd O O Pd La O O La O O La O O La Pd Pd O O Pd O O Pd La O O La O O La O O La Pd Pd O O Pd O O Pd La O O La O O La O O La Pd Pd O O Pd O O Pd La O O La O", "substrate_atoms": 48, "positions_from_the_learned_potential_A": [[-1.64, 0.95, 6.53], [-3.3, 1.9, 8.19], [-1.65, 0.95, 9.85], [-3.3, 1.9, 13.17], [-1.65, 0.95, 14.83], [-3.3, 1.9, 16.5], [-1.65, 0.95, 19.71], [-3.3, 1.9, 21.38], [-1.65, 0.95, 23.04], [-1.64, 2.84, 26.24], [-6.6, 1.9, 27.91], [-1.65, 2.84, 29.57], [-3.29, 3.8, 6.53], [-4.95, 4.76, 8.19], [-3.3, 3.8, 9.85], [-4.95, 4.76, 13.17], [-3.3, 3.81, 14.83], [-4.95, 4.76, 16.5], [-3.3, 3.81, 19.71], [-4.95, 4.76, 21.38], [-3.3, 3.81, 23.04], [-3.3, 5.71, 26.24], [-1.66, 4.74, 27.89], [-3.3, 5.71, 29.56], [-4.94, 0.95, 6.53], [-6.59, 1.9, 8.19], [-4.95, 0.95, 9.85], [-0.0, 1.9, 13.17], [-4.95, 0.95, 14.83], [-0.0, 1.9, 16.5], [-4.95, 0.95, 19.71], [-0.0, 1.9, 21.38], [-4.95, 0.95, 23.04], [-4.95, 2.84, 26.24], [-3.3, 1.9, 27.9], [-4.95, 2.84, 29.57], [-6.59, 3.8, 6.53], [-1.65, 4.76, 8.19], [-6.59, 3.8, 9.85], [-1.65, 4.76, 13.17], [-0.0, 3.81, 14.83], [-1.65, 4.76, 16.5], [-0.0, 3.81, 19.71], [-1.65, 4.76, 21.38], [-0.0, 3.81, 23.04], [-6.59, 5.7, 26.25], [-4.94, 4.74, 27.9], [-6.6, 5.69, 29.54], [-5.76, 4.55, 58.27], [-4.23, 0.17, 57.55], [-2.26, 4.66, 56.99], [-2.18, 1.79, 57.04], [-0.23, 3.38, 56.75], [-3.46, 3.15, 56.28], [-4.83, 1.75, 55.75], [-4.8, 4.55, 55.62], [-1.56, 0.39, 55.72], [-4.11, 0.34, 54.41], [-0.85, 4.6, 54.49], [-0.85, 1.84, 54.45], [-2.18, 3.22, 53.8], [-5.43, 3.18, 53.5], [-3.44, 1.73, 53.09], [-3.44, 4.68, 53.07], [-1.27, 0.34, 52.48], [-6.14, 4.62, 51.75], [-6.14, 1.77, 51.75], [-4.4, 0.33, 51.03], [-2.22, 4.67, 50.41], [-2.22, 1.72, 50.41], [-0.25, 3.2, 50.0], [-3.47, 3.19, 49.69], [-1.57, 0.34, 49.06], [-4.8, 1.79, 49.05], [-4.81, 4.57, 49.04], [-4.1, 0.33, 47.78], [-0.87, 4.58, 47.79], [-0.86, 1.81, 47.8], [-2.21, 3.19, 47.15], [-5.42, 3.18, 46.84], [-3.45, 1.7, 46.43], [-3.46, 4.66, 46.42], [-1.27, 0.34, 45.81], [-6.14, 4.62, 45.09], [-6.14, 1.77, 45.08], [-4.4, 0.33, 44.36], [-2.22, 4.67, 43.75], [-2.22, 1.72, 43.75], [-0.25, 3.2, 43.34], [-3.47, 3.19, 43.02], [-1.57, 0.34, 42.39], [-4.8, 1.79, 42.38], [-4.81, 4.57, 42.38], [-4.1, 0.33, 41.12], [-0.87, 4.58, 41.13], [-0.86, 1.81, 41.13], [-2.21, 3.19, 40.48], [-5.42, 3.18, 40.17], [-3.45, 1.7, 39.76], [-3.46, 4.66, 39.76], [-1.27, 0.34, 39.15], [-6.14, 4.62, 38.43], [-6.14, 1.77, 38.42], [-4.4, 0.33, 37.7], [-2.23, 4.65, 37.09], [-2.24, 1.71, 37.11], [-0.25, 3.2, 36.67], [-3.49, 3.17, 36.38], [-1.57, 0.34, 35.76], [-4.82, 1.79, 35.69], [-4.82, 4.55, 35.73], [-4.11, 0.28, 34.47], [-0.85, 4.64, 34.43], [-0.89, 1.83, 34.56], [-2.21, 3.23, 33.9], [-5.42, 3.02, 33.44], [-3.41, 1.72, 33.2], [-3.49, 4.6, 33.16], [-1.46, 0.47, 32.58], [-6.43, 1.77, 32.0]], "relaxed_positions_A": [[-1.64, 0.95, 6.53], [-3.3, 1.9, 8.19], [-1.65, 0.95, 9.85], [-3.3, 1.9, 13.17], [-1.65, 0.95, 14.83], [-3.3, 1.9, 16.5], [-1.65, 0.95, 19.71], [-3.3, 1.9, 21.38], [-1.65, 0.95, 23.04], [-1.63, 2.81, 26.32], [-6.58, 1.87, 28.0], [-1.64, 2.82, 29.66], [-3.29, 3.8, 6.53], [-4.95, 4.76, 8.19], [-3.3, 3.8, 9.85], [-4.95, 4.76, 13.17], [-3.3, 3.81, 14.83], [-4.95, 4.76, 16.5], [-3.3, 3.81, 19.71], [-4.95, 4.76, 21.38], [-3.3, 3.81, 23.04], [-3.28, 5.67, 26.32], [-1.64, 4.71, 27.98], [-3.28, 5.68, 29.65], [-4.94, 0.95, 6.53], [-6.59, 1.9, 8.19], [-4.95, 0.95, 9.85], [0.0, 1.9, 13.17], [-4.95, 0.95, 14.83], [0.0, 1.9, 16.5], [-4.95, 0.95, 19.71], [0.0, 1.9, 21.38], [-4.95, 0.95, 23.04], [-4.94, 2.81, 26.32], [-3.29, 1.87, 27.98], [-4.93, 2.81, 29.66], [-6.59, 3.8, 6.53], [-1.65, 4.76, 8.19], [-6.59, 3.8, 9.85], [-1.65, 4.76, 13.17], [0.0, 3.81, 14.83], [-1.65, 4.76, 16.5], [0.0, 3.81, 19.71], [-1.65, 4.76, 21.38], [0.0, 3.81, 23.04], [-6.58, 5.68, 26.33], [-4.93, 4.71, 27.98], [-6.58, 5.66, 29.64], [-5.77, 4.58, 58.34], [-4.24, 0.2, 57.62], [-2.27, 4.69, 57.05], [-2.19, 1.81, 57.1], [-0.24, 3.41, 56.82], [-3.47, 3.18, 56.35], [-4.84, 1.77, 55.82], [-4.81, 4.58, 55.69], [-1.57, 0.42, 55.78], [-4.12, 0.36, 54.48], [-0.86, 4.62, 54.56], [-0.86, 1.86, 54.52], [-2.19, 3.24, 53.86], [-5.44, 3.21, 53.57], [-3.45, 1.76, 53.15], [-3.45, 4.71, 53.13], [-1.28, 0.36, 52.54], [-6.15, 4.64, 51.82], [-6.15, 1.79, 51.81], [-4.41, 0.35, 51.09], [-2.23, 4.7, 50.48], [-2.23, 1.75, 50.48], [-0.26, 3.22, 50.07], [-3.48, 3.22, 49.75], [-1.58, 0.36, 49.12], [-4.81, 1.82, 49.11], [-4.83, 4.59, 49.11], [-4.11, 0.35, 47.85], [-0.88, 4.61, 47.86], [-0.87, 1.84, 47.86], [-2.22, 3.21, 47.21], [-5.43, 3.21, 46.9], [-3.46, 1.73, 46.49], [-3.47, 4.68, 46.49], [-1.28, 0.36, 45.88], [-6.15, 4.64, 45.16], [-6.15, 1.79, 45.15], [-4.41, 0.35, 44.43], [-2.23, 4.7, 43.81], [-2.23, 1.75, 43.81], [-0.26, 3.22, 43.41], [-3.48, 3.22, 43.09], [-1.58, 0.36, 42.46], [-4.81, 1.82, 42.45], [-4.83, 4.59, 42.44], [-4.11, 0.35, 41.18], [-0.88, 4.61, 41.19], [-0.87, 1.84, 41.2], [-2.22, 3.21, 40.55], [-5.43, 3.21, 40.24], [-3.46, 1.73, 39.83], [-3.47, 4.68, 39.83], [-1.28, 0.36, 39.21], [-6.15, 4.64, 38.49], [-6.15, 1.79, 38.49], [-4.41, 0.35, 37.77], [-2.24, 4.68, 37.15], [-2.24, 1.72, 37.17], [-0.26, 3.22, 36.74], [-3.49, 3.2, 36.43], [-1.59, 0.36, 35.82], [-4.84, 1.82, 35.76], [-4.84, 4.57, 35.79], [-4.13, 0.31, 34.53], [-0.85, 4.67, 34.46], [-0.89, 1.86, 34.62], [-2.22, 3.26, 33.94], [-5.43, 3.05, 33.54], [-3.43, 1.75, 33.25], [-3.51, 4.63, 33.2], [-1.49, 0.52, 32.66], [-6.47, 1.85, 32.03]], "largest_force_eV_per_A": 0.051}, "notes_on_the_results": {"warnings": ["La₂Pd₂O₅'s bare levels, and so the dipole, are those of its partly filled plane, and may be far from a real surface's. So may the line-up, where the crystals hardly bond.", "The joined cell has rearranged, moving an atom of Se in WSe₂ by 1.9 Å, and another search could end elsewhere.", "Alone, the slab of WSe₂ has rearranged, moving an atom of Se by 1.9 Å, much as in the joined cell. Its bare levels are that slab's, and the work is measured against it."]}, "run_times": ["structure search with the learned potential PET-MAD and D3 (120 atoms): 187 s on 16 vCPUs (AMD EPYC).", "r²SCAN+rVV10 potentials and edges of a bulk crystal in our DFT code, 2 runs (6 to 18 atoms): 6 to 8 s each on 16 vCPUs (AMD EPYC).", "HSE06 band edges of a bulk crystal in our DFT code, 2 runs (6 to 18 atoms): 15 to 20 s each on 16 vCPUs (AMD EPYC, Intel Xeon).", "r²SCAN+rVV10 relaxation of a slab in our DFT code, 3 runs (48 to 120 atoms): 94 to 854 s each on 16 vCPUs (AMD EPYC).", "r²SCAN+rVV10 single point of a slab in our DFT code, 3 runs (48 to 120 atoms): 32 to 242 s each on 16 vCPUs (AMD EPYC)."]}